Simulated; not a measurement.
{"material": "P-4m2 InGaP₂(100) [zincblende (110)] on C2/c ZrMo₂O₈(001)", "family": "junctions of semiconductors and insulators", "design": {"substrate": "ZrMo2O8", "film": "InGaP2", "fit": 1}, "method": "One abrupt interface between two stoichiometric slabs in vacuum, at 0 K, with the film strained to the substrate. Indices are on the axes of each space group's standard setting. Each crystal was relaxed beforehand in r²SCAN+rVV10 in VASP. The learned potential PET-MAD ranked its faces and endings, and with D3 chose the arrangement, and but for magnetic metals and some other magnets set the film's thinning and inner displacements and each slab's far face, which DFT holds as they are. r²SCAN+rVV10 in our DFT code (PAW, 480 eV, dipole correction) relaxed up to 6 Å on each side of the interface, and the same atoms of each slab alone, for up to three pairs of endings. The values are those of the pair with the highest work of separation less the cost of its two cuts, which is the potential's less what the bare slabs gain in DFT. Band edges are those of the unstrained bulk crystals in HSE06, plus any spin–orbit shift from r²SCAN in VASP, lined up by the atoms' potentials in each slab's middle, and followed to the interface along any field there.", "check_against_measurements": {"summary": "The valence offsets were compared with published measurements on 103 pairs, whatever face was measured, and the conduction offsets on 40, many of them derived from measured gaps. They were 0.91 and 0.93 eV off (root mean square). Half of the valence offsets were within 0.38 eV, but 19 missed by over 1 eV, and the worst by 3.9 eV. Sorted afterwards, those with a face that is said to be made neutral by a partly filled plane, or with a warning of a field, did no better than predicting no change, and those with a gap of over 6 eV were about 1.2 eV off. The work and the dipole are unchecked. About a fifth of the library was added after this comparison: most of its magnets, ordered alloys and semimetals, every crystal of over 24 atoms, and those with Pr, Nd or a noble gas.", "properties": {"valence offset": {"bar": "missed, with a mean error in a change of 0.92 eV, against a bar of 0.35 and 1.76 for predicting no change", "least_change_taken_as_resolved": "0.95 eV"}, "conduction offset": {"bar": "missed, with a mean error in a change of 0.70 eV, against a bar of 0.35 and 1.42 for predicting no change", "least_change_taken_as_resolved": "0.95 eV"}}}, "warnings": ["Under this face, InGaP₂'s ordered cell has planes with unlike shares of In and Ga, where a random alloy's are alike. So its bare levels and the values belong to this ordering and ending, and needn't be the alloy's.", "InGaP₂ is a small ordered cell, which stands for a crystal whose mixed atoms are usually disordered. Its gap and band edges may differ from a random one's by a few tenths of an eV.", "Nothing tests how far the two crystals would react in time, or whether this interface could be grown. Other faces, endings or oxygen contents can give very different values."], "caution": "Some of these results are doubtful; see the notes after them.", "substrate": {"formula": "ZrMo2O8", "space_group": "C2/c", "lattice_lengths_A": [11.479, 7.852, 7.46], "face": "(001)", "cells_in_the_ending": 1, "outer_planes_before_relaxing": "O₂, O₂ at 0.8 Å, ZrMo₂ at 1.2 Å, O₂ at 1.6 Å", "on_the_relaxed_bare_face": "each element's outermost atom lies at a depth of 0.0 Å for O, 1.2 Å for Zr and 1.3 Å for Mo", "hse06_gap_eV": 4.33, "r2scan_rvv10_gap_without_spin_orbit_coupling_eV": 3.3, "spin_orbit_coupling_included": true, "bare_ionisation_energy_eV": 9.1, "bare_electron_affinity_eV": 4.77}, "film": {"formula": "InGaP2", "space_group": "P-4m2", "lattice_lengths_A": [3.985, 3.985, 5.709], "face": "(100)", "cells_in_the_ending": 1, "outer_planes_before_relaxing": "GaP, InP at 2.0 Å", "on_the_relaxed_bare_face": "each element's outermost atom lies at a depth of 0.0 Å for P, 0.7 Å for Ga and 2.1 Å for In", "note": "The lattice lengths are the unstrained crystal's, and the bare levels the strained film's.", "hse06_gap_eV": 1.78, "r2scan_rvv10_gap_without_spin_orbit_coupling_eV": 1.39, "spin_orbit_coupling_included": true, "bare_ionisation_energy_eV": 5.74, "bare_electron_affinity_eV": 3.96}, "fit": "2 cells of InGaP₂(100) on 1 of ZrMo₂O₈(001), with [01-1] along [1-10], in 45.1 Å² and 114 atoms; the film is strained by +0.5% and −1.5% in the plane and +0.2% along its normal", "values": {"valence_offset_eV": 3.44, "conduction_offset_eV": 0.89, "work_of_separation_J_per_m2": 0.62, "shortest_distance_across_A": 1.97, "interface_dipole_eV": 0.08, "alignment": "staggered (type II), with the lower conduction edge in ZrMo₂O₈ and the higher valence edge in InGaP₂"}, "standard_errors": {"valence_offset_eV": 0.14, "conduction_offset_eV": 0.14, "interface_dipole_eV": 0.03, "shortest_distance_across_A": 0.16}, "definitions": {"valence_offset_eV": "The film's valence edge less the substrate's.", "conduction_offset_eV": "The film's conduction edge less the substrate's.", "work_of_separation_J_per_m2": "The energy to part the interface into two relaxed slabs, with the film still strained.", "shortest_distance_across_A": "The shortest distance between an atom of the substrate and one of the film.", "interface_dipole_eV": "How far joining raises the film's levels against the substrate's, from where a common vacuum level puts them.", "standard_errors": "Rough allowances for tied endings, a field in a slab, charge in r²SCAN's bands or a semimetal's gap on the k-mesh. They aren't statistical, and leave out the method's own error."}, "search": ["the learned potential PET-MAD, with D3's dispersion, relaxed 32 placings of 2 pairs of endings, and has a work of separation of 0.65 J/m² for this one", "ZrMo₂O₈ ends, before relaxing and in one cell of its face, in O₂, O₂ at 0.8 Å, ZrMo₂ at 1.2 Å, O₂ at 1.6 Å", "InGaP₂ ends, before relaxing and in one cell of its face, in GaP, InP at 2.0 Å", "InGaP₂'s indices are on its ordered cell's axes, and its (100) is the (110) face of its parent zincblende"], "other_endings": ["in the same DFT with InGaP₂ ending in InP, GaP at 2.0 Å, which ranks 0.01 J/m² behind: valence offset +3.72 eV, conduction offset +1.17 eV, dipole +0.03 eV and work of separation 0.61 J/m², with a bare ionisation energy of 5.41 eV for InGaP₂ and In–O nearest across (its joined cell's furthest atom, of O, moved 1.63 Å; less sure, for a rearranged joined cell and the start of a reaction or of mixing)", "another pair of endings ties with the first, in this ranking or in the potential's alone, so its values could have come first"], "bonding": "shortest distance across 1.97 Å (Ga–O, the film's atom first); contacts within 1.17 times their covalent radii and 0.7 Å of both atoms' shortest: Ga–O 2.2 per nm² at 1.97 Å, P–Zr 2.2 per nm² at 2.79 Å", "structure": {"cell_A": [[6.954, 0.0, 0.0], [2.52, 6.481, 0.0], [0.0, 0.0, 56.0]], "symbols": "O O O O Mo Zr Mo O O O O O O O O Mo Zr Mo O O O O O O O O Mo Zr Mo O O O O O O O O Mo Zr Mo O O O O O O O O Mo Zr Mo O O O O O O O O Mo Zr Mo O O O O In P Ga P In P Ga P In P Ga P In P Ga P In P Ga P In P Ga P In P Ga P In P Ga P In P Ga P In P Ga P In P Ga P In P Ga P", "substrate_atoms": 66, "positions_from_the_learned_potential_A": [[4.47, 0.0, 6.99], [7.08, 1.48, 7.16], [5.86, 3.84, 7.94], [8.52, 4.08, 7.77], [5.73, 6.42, 8.23], [8.94, 6.14, 8.22], [7.24, 2.9, 8.25], [4.04, 5.75, 7.96], [2.8, 1.54, 8.61], [7.09, 5.94, 9.43], [6.6, 1.32, 9.47], [7.4, 3.37, 10.21], [2.42, 5.29, 10.24], [3.98, 3.04, 10.84], [5.2, 5.46, 11.03], [6.64, 1.82, 11.36], [7.31, 5.13, 11.39], [3.69, 4.6, 11.4], [5.27, 0.74, 11.66], [0.99, 0.94, 11.96], [6.47, 3.33, 12.45], [2.0, 4.55, 12.56], [4.19, 4.44, 13.34], [6.68, 5.66, 13.45], [2.69, 1.52, 14.0], [5.38, 1.75, 14.27], [2.48, 4.36, 14.48], [5.84, 3.8, 14.53], [4.01, 0.65, 14.58], [7.92, 3.49, 14.78], [9.11, 5.92, 15.05], [3.81, 3.69, 15.6], [5.85, 5.58, 15.72], [4.01, 1.17, 16.49], [6.05, 3.05, 16.61], [0.75, 0.83, 17.15], [1.94, 3.25, 17.43], [5.84, 6.09, 17.63], [4.02, 2.94, 17.68], [7.38, 2.38, 17.73], [4.48, 4.99, 17.94], [7.17, 5.22, 18.21], [3.18, 1.09, 18.76], [5.67, 2.3, 18.87], [0.9, 2.19, 19.65], [3.39, 3.41, 19.76], [8.93, 5.88, 20.16], [4.65, 5.99, 20.58], [6.15, 2.13, 20.78], [2.53, 1.6, 20.81], [3.23, 4.95, 20.8], [4.63, 1.27, 21.31], [5.91, 3.68, 21.36], [7.49, 1.47, 21.88], [2.42, 3.41, 21.94], [3.19, 5.48, 22.68], [2.69, 0.81, 22.96], [7.29, 5.35, 23.34], [5.88, 1.34, 23.88], [2.55, 3.9, 23.85], [0.79, 0.67, 23.96], [4.32, 0.45, 23.79], [1.27, 2.77, 24.37], [3.95, 3.0, 24.19], [2.66, 5.33, 24.98], [3.81, 0.37, 25.48], [8.87, 6.26, 48.44], [1.88, 3.86, 49.01], [7.93, 3.24, 46.9], [0.98, 0.86, 46.86], [6.66, 0.0, 44.83], [2.03, 3.97, 44.86], [7.93, 3.25, 42.86], [0.99, 0.88, 42.86], [6.67, 0.02, 40.86], [2.05, 3.99, 40.86], [7.93, 3.25, 38.87], [0.99, 0.88, 38.87], [6.67, 0.02, 36.87], [2.05, 3.99, 36.87], [7.93, 3.25, 34.87], [0.99, 0.88, 34.88], [6.67, 0.02, 32.88], [2.05, 3.99, 32.88], [7.91, 3.24, 30.92], [0.97, 0.87, 30.85], [6.66, 0.02, 28.76], [2.1, 4.01, 28.98], [7.65, 3.14, 27.35], [0.99, 0.92, 26.79], [4.13, 3.02, 48.44], [4.1, 0.62, 49.01], [5.71, 6.48, 46.9], [5.72, 4.1, 46.86], [4.45, 3.24, 44.83], [4.25, 0.73, 44.86], [3.19, 0.01, 42.86], [5.73, 4.12, 42.86], [4.45, 3.26, 40.86], [4.26, 0.75, 40.86], [3.19, 0.01, 38.87], [5.73, 4.12, 38.87], [4.45, 3.26, 36.87], [4.26, 0.75, 36.87], [3.19, 0.01, 34.87], [5.73, 4.12, 34.88], [4.45, 3.26, 32.88], [4.26, 0.75, 32.88], [5.7, 6.48, 30.9], [5.71, 4.1, 30.87], [4.48, 3.24, 28.78], [4.27, 0.74, 28.96], [5.58, 6.3, 27.17], [5.63, 4.01, 26.7]], "relaxed_positions_A": [[4.47, 0.0, 6.99], [7.08, 1.48, 7.16], [5.86, 3.84, 7.94], [8.52, 4.08, 7.77], [5.73, 6.42, 8.23], [8.94, 6.14, 8.22], [7.24, 2.9, 8.25], [4.04, 5.75, 7.96], [2.8, 1.54, 8.61], [7.09, 5.94, 9.43], [6.6, 1.32, 9.47], [7.4, 3.37, 10.21], [2.42, 5.29, 10.24], [3.98, 3.04, 10.84], [5.2, 5.46, 11.03], [6.64, 1.82, 11.36], [7.31, 5.13, 11.39], [3.69, 4.6, 11.4], [5.27, 0.74, 11.66], [0.99, 0.94, 11.96], [6.47, 3.33, 12.45], [2.0, 4.55, 12.56], [4.19, 4.44, 13.34], [6.68, 5.66, 13.45], [2.69, 1.52, 14.0], [5.38, 1.75, 14.27], [2.48, 4.36, 14.48], [5.84, 3.8, 14.53], [4.01, 0.65, 14.58], [7.92, 3.49, 14.78], [9.11, 5.92, 15.05], [3.81, 3.69, 15.6], [5.85, 5.58, 15.72], [4.01, 1.17, 16.49], [6.05, 3.05, 16.61], [0.75, 0.83, 17.15], [1.94, 3.25, 17.43], [5.84, 6.09, 17.63], [4.02, 2.94, 17.68], [7.38, 2.38, 17.73], [4.48, 4.99, 17.94], [7.17, 5.22, 18.21], [3.18, 1.09, 18.76], [5.67, 2.3, 18.87], [0.9, 2.19, 19.65], [3.39, 3.41, 19.76], [8.9, 5.87, 20.17], [4.62, 6.0, 20.57], [6.16, 2.14, 20.79], [2.54, 1.59, 20.83], [3.2, 4.95, 20.81], [4.63, 1.29, 21.31], [5.91, 3.7, 21.34], [7.49, 1.49, 21.88], [2.41, 3.4, 21.94], [3.17, 5.48, 22.68], [2.69, 0.78, 22.94], [7.28, 5.33, 23.39], [5.9, 1.3, 23.88], [2.57, 3.88, 23.86], [0.82, 0.67, 24.01], [4.32, 0.44, 23.8], [1.29, 2.75, 24.4], [3.98, 2.97, 24.14], [2.72, 5.29, 24.99], [3.78, 0.39, 25.46], [8.86, 6.25, 48.44], [1.88, 3.85, 49.01], [7.93, 3.23, 46.9], [0.98, 0.86, 46.86], [6.66, -0.01, 44.83], [2.03, 3.96, 44.86], [7.93, 3.24, 42.86], [0.99, 0.87, 42.86], [6.67, 0.01, 40.86], [2.04, 3.98, 40.86], [7.93, 3.24, 38.86], [0.99, 0.87, 38.87], [6.67, 0.01, 36.87], [2.04, 3.98, 36.87], [7.93, 3.24, 34.87], [0.99, 0.87, 34.87], [6.67, 0.01, 32.88], [2.04, 3.98, 32.88], [7.91, 3.24, 30.92], [0.97, 0.87, 30.84], [6.65, 0.02, 28.78], [2.09, 4.01, 28.96], [7.64, 3.17, 27.33], [0.98, 0.93, 26.78], [4.13, 3.01, 48.44], [4.1, 0.61, 49.01], [5.71, 6.47, 46.9], [5.72, 4.1, 46.86], [4.45, 3.24, 44.83], [4.24, 0.72, 44.86], [3.19, 0.0, 42.86], [5.73, 4.11, 42.86], [4.45, 3.25, 40.86], [4.26, 0.74, 40.86], [3.19, 0.0, 38.86], [5.73, 4.11, 38.87], [4.45, 3.25, 36.87], [4.26, 0.74, 36.87], [3.19, 0.0, 34.87], [5.73, 4.11, 34.87], [4.45, 3.25, 32.88], [4.26, 0.74, 32.88], [5.69, 6.47, 30.91], [5.7, 4.1, 30.85], [4.49, 3.24, 28.76], [4.26, 0.74, 28.95], [5.56, 6.29, 27.2], [5.62, 4.01, 26.63]], "largest_force_eV_per_A": 0.075}, "notes_on_the_results": {"warnings": ["The joined cell has rearranged, moving an atom of O in ZrMo₂O₈ by 1.5 Å, and another search could end elsewhere.", "The crystals have begun to react or mix, and the values include that. These atoms have lost at least half of their shortest bonds to their own crystal, and are bonded to the other: 1 O of ZrMo₂O₈ (from Zr to Ga)."]}, "run_times": ["structure search with the learned potential PET-MAD and D3 (114 atoms): 469 s on 16 vCPUs (AMD EPYC).", "r²SCAN+rVV10 potentials and edges of a bulk crystal in our DFT code, 2 runs (4 to 22 atoms): 5 to 9 s each on 16 vCPUs (AMD EPYC).", "HSE06 band edges of a bulk crystal in our DFT code (22 atoms): 20 s on 60 vCPUs (AMD EPYC).", "HSE06 band edges of a bulk crystal in our DFT code (4 atoms): 8 s on 16 vCPUs (AMD EPYC).", "r²SCAN+rVV10 relaxation of a slab in our DFT code, 5 runs (48 to 114 atoms): 57 to 369 s each on 16 vCPUs (AMD EPYC, Intel Xeon).", "r²SCAN+rVV10 single point of a slab in our DFT code, 5 runs (48 to 114 atoms): 33 to 131 s each on 16 vCPUs (AMD EPYC)."]}